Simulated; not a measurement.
{"material": "I4mm BaSrTi₂O₆(100) [perovskite (110)] on P2₁/c LaTaO₄(100)", "family": "junctions of semiconductors and insulators", "design": {"substrate": "LaTaO4", "film": "BaSrTi2O6", "fit": 1}, "method": "One abrupt interface between two stoichiometric slabs in vacuum, at 0 K, with the film strained to the substrate. Indices are on the axes of each space group's standard setting. Each crystal was relaxed beforehand in r²SCAN+rVV10 in VASP. The learned potential PET-MAD ranked its faces and endings, and with D3 chose the arrangement, and but for magnetic metals and some other magnets set the film's thinning and inner displacements and each slab's far face, which DFT holds as they are. r²SCAN+rVV10 in our DFT code (PAW, 480 eV, dipole correction) relaxed up to 6 Å on each side of the interface, and the same atoms of each slab alone, for up to three pairs of endings. The values are those of the pair with the highest work of separation less the cost of its two cuts, which is the potential's less what the bare slabs gain in DFT. Band edges are those of the unstrained bulk crystals in HSE06, plus any spin–orbit shift from r²SCAN in VASP, lined up by the atoms' potentials in each slab's middle, and followed to the interface along any field there.", "check_against_measurements": {"summary": "The valence offsets were compared with published measurements on 103 pairs, whatever face was measured, and the conduction offsets on 40, many of them derived from measured gaps. They were 0.91 and 0.93 eV off (root mean square). Half of the valence offsets were within 0.38 eV, but 19 missed by over 1 eV, and the worst by 3.9 eV. Sorted afterwards, those with a face that is said to be made neutral by a partly filled plane, or with a warning of a field, did no better than predicting no change, and those with a gap of over 6 eV were about 1.2 eV off. The work and the dipole are unchecked. About a fifth of the library was added after this comparison: most of its magnets, ordered alloys and semimetals, every crystal of over 24 atoms, and those with Pr, Nd or a noble gas.", "properties": {"valence offset": {"bar": "missed, with a mean error in a change of 0.92 eV, against a bar of 0.35 and 1.76 for predicting no change", "least_change_taken_as_resolved": "0.95 eV"}, "conduction offset": {"bar": "missed, with a mean error in a change of 0.70 eV, against a bar of 0.35 and 1.42 for predicting no change", "least_change_taken_as_resolved": "0.95 eV"}}}, "known_limit": "Our DFT code often warns that a k-mesh, which is shifted off Γ, lacks the crystal's symmetry. For 107 bulk crystals with that warning, the HSE06 gaps were within 0.1 eV of VASP's. Its effect on the slabs is untested.", "warnings": ["BaSrTi₂O₆ is a small ordered cell, which stands for a crystal whose mixed atoms are usually disordered. Its gap and band edges may differ from a random one's by a few tenths of an eV.", "Nothing tests how far the two crystals would react in time, or whether this interface could be grown. Other faces, endings or oxygen contents can give very different values."], "caution": "Some of these results are doubtful; see the notes after them.", "substrate": {"formula": "LaTaO4", "space_group": "P2_1/c", "lattice_lengths_A": [7.617, 5.561, 7.799], "face": "(100)", "cells_in_the_ending": 1, "outer_planes_before_relaxing": "La₂O₂, O₂ at 0.3 Å, Ta₂O₂ at 1.6 Å, O₂ at 2.5 Å", "on_the_relaxed_bare_face": "each element's outermost atom lies at a depth of 0.0 Å for O, 0.6 Å for La and 1.4 Å for Ta", "hse06_gap_eV": 5.0, "r2scan_rvv10_gap_without_spin_orbit_coupling_eV": 3.98, "spin_orbit_coupling_included": true, "bare_ionisation_energy_eV": 7.08, "bare_electron_affinity_eV": 2.08}, "film": {"formula": "BaSrTi2O6", "space_group": "I4mm", "lattice_lengths_A": [5.577, 5.577, 7.928], "face": "(100)", "cells_in_the_ending": 1, "outer_planes_before_relaxing": "O₂, BaSrTi₂O₂ at 1.4 Å, O₄ at 2.8 Å (the cut goes through a plane of O₄, and leaves it partly filled, with O₂)", "on_the_relaxed_bare_face": "each element's outermost atom lies at a depth of 0.0 Å for O, 0.9 Å for Ba, 1.2 Å for Ti and 1.2 Å for Sr", "note": "The lattice lengths are the unstrained crystal's, and the bare levels the strained film's.", "hse06_gap_eV": 3.31, "r2scan_rvv10_gap_without_spin_orbit_coupling_eV": 2.23, "spin_orbit_coupling_included": true, "bare_ionisation_energy_eV": 7.08, "bare_electron_affinity_eV": 3.78}, "fit": "1 cell of BaSrTi₂O₆(100) on 1 of LaTaO₄(100), with [010] along [010], in 43.4 Å² and 142 atoms; the film is strained by −0.3% and −1.6% in the plane and +0.7% along its normal", "values": {"valence_offset_eV": 0.38, "conduction_offset_eV": -1.31, "work_of_separation_J_per_m2": 1.25, "shortest_distance_across_A": 2.37, "interface_dipole_eV": 0.38, "alignment": "straddling (type I), with the lower conduction edge in BaSrTi₂O₆ and the higher valence edge in BaSrTi₂O₆"}, "standard_errors": {}, "definitions": {"valence_offset_eV": "The film's valence edge less the substrate's.", "conduction_offset_eV": "The film's conduction edge less the substrate's.", "work_of_separation_J_per_m2": "The energy to part the interface into two relaxed slabs, with the film still strained.", "shortest_distance_across_A": "The shortest distance between an atom of the substrate and one of the film.", "interface_dipole_eV": "How far joining raises the film's levels against the substrate's, from where a common vacuum level puts them."}, "search": ["the learned potential PET-MAD, with D3's dispersion, relaxed 32 placings, and has a work of separation of 1.36 J/m² for this one", "LaTaO₄ ends, before relaxing and in one cell of its face, in La₂O₂, O₂ at 0.3 Å, Ta₂O₂ at 1.6 Å, O₂ at 2.5 Å", "BaSrTi₂O₆ ends, before relaxing and in one cell of its face, in O₂, BaSrTi₂O₂ at 1.4 Å, O₄ at 2.8 Å (the cut goes through a plane of O₄, and leaves it partly filled, with O₂)", "BaSrTi₂O₆'s indices are on its ordered cell's axes, and its (100) is the (110) face of its parent perovskite"], "other_endings": [], "bonding": "shortest distance across 2.37 Å (O–La, the film's atom first); contacts within 1.17 times their covalent radii and 0.7 Å of both atoms' shortest: O–La 4.6 per nm² at 2.37–2.39 Å, Sr–O 4.6 per nm² at 2.52–2.91 Å, Ba–O 4.6 per nm² at 2.71–3.02 Å", "structure": {"cell_A": [[5.561, 0.0, 0.0], [0.0, 7.799, 0.0], [0.0, 0.0, 56.0]], "symbols": "O O La La O O Ta Ta O O O O O O O O Ta Ta O O La La O O O O La La O O Ta Ta O O O O O O O O Ta Ta O O La La O O O O La La O O Ta Ta O O O O O O O O Ta Ta O O La La O O O O Ba Sr Ti Ti O O O O O O Ba Sr Ti Ti O O O O O O Ba Sr Ti Ti O O O O O O Ba Sr Ti Ti O O O O O O Ba Sr Ti Ti O O O O O O Ba Sr Ti Ti O O O O O O Ba Sr Ti Ti O O O O", "substrate_atoms": 72, "positions_from_the_learned_potential_A": [[0.04, 1.83, 7.32], [2.74, 5.72, 7.32], [4.11, 3.58, 7.93], [4.24, 7.48, 7.94], [2.84, 1.55, 7.64], [5.5, 5.45, 7.64], [1.31, 1.71, 8.75], [1.47, 5.61, 8.75], [0.97, 7.57, 8.84], [1.81, 3.67, 8.84], [3.23, 6.16, 9.77], [5.11, 2.25, 9.77], [2.34, 1.47, 10.48], [0.44, 5.38, 10.48], [4.64, 0.03, 11.37], [3.71, 3.93, 11.37], [4.27, 5.82, 11.39], [4.07, 1.92, 11.39], [2.84, 6.1, 12.65], [5.51, 2.2, 12.65], [1.51, 4.0, 12.7], [1.27, 0.1, 12.7], [5.47, 5.78, 12.99], [2.87, 1.88, 12.99], [0.09, 0.25, 14.74], [2.69, 4.15, 14.74], [4.05, 2.03, 15.04], [4.29, 5.93, 15.04], [2.73, 7.74, 15.09], [0.06, 3.84, 15.09], [1.3, 0.18, 16.35], [1.48, 4.08, 16.35], [0.92, 6.01, 16.35], [1.86, 2.11, 16.35], [3.25, 4.61, 17.2], [5.09, 0.71, 17.2], [2.31, 7.71, 18.01], [0.47, 3.81, 18.01], [4.64, 6.32, 18.85], [3.7, 2.42, 18.85], [4.26, 4.35, 18.85], [4.08, 0.45, 18.85], [2.84, 4.59, 20.12], [5.51, 0.69, 20.12], [1.51, 2.49, 20.17], [1.27, 6.39, 20.17], [5.47, 4.27, 20.46], [2.87, 0.37, 20.46], [0.09, 6.54, 22.21], [2.69, 2.64, 22.21], [4.05, 0.52, 22.5], [4.29, 4.42, 22.5], [2.73, 6.23, 22.55], [0.06, 2.33, 22.55], [1.29, 6.49, 23.82], [1.49, 2.59, 23.82], [0.95, 4.5, 23.81], [1.83, 0.6, 23.8], [3.25, 3.01, 24.68], [5.09, 6.91, 24.68], [2.28, 6.24, 25.49], [0.49, 2.31, 25.46], [4.62, 4.71, 26.31], [3.72, 0.81, 26.32], [4.25, 2.72, 26.39], [4.09, 6.62, 26.4], [2.78, 3.04, 27.54], [5.56, 6.96, 27.54], [1.56, 0.88, 27.4], [1.22, 4.78, 27.41], [5.43, 2.53, 27.93], [2.95, 6.4, 27.97], [5.27, 1.01, 48.67], [2.85, 5.17, 48.68], [4.07, 3.1, 47.75], [4.05, 7.0, 47.47], [1.56, 5.06, 47.5], [1.02, 1.13, 47.51], [1.28, 3.1, 47.66], [1.32, 7.01, 47.51], [2.58, 4.97, 46.02], [5.31, 5.06, 46.28], [5.56, 1.21, 46.02], [2.82, 1.18, 46.26], [1.29, 6.98, 44.72], [1.3, 3.07, 44.72], [4.01, 1.13, 44.76], [4.13, 4.99, 44.76], [4.07, 7.02, 44.77], [4.09, 3.11, 44.74], [5.47, 1.16, 43.35], [2.68, 1.16, 43.35], [2.69, 5.06, 43.34], [5.46, 5.06, 43.34], [4.08, 3.07, 41.94], [4.08, 6.96, 41.94], [1.3, 4.99, 41.94], [1.3, 1.09, 41.94], [1.3, 3.12, 41.94], [1.3, 7.02, 41.94], [2.69, 5.06, 40.54], [5.46, 5.06, 40.54], [5.47, 1.16, 40.54], [2.68, 1.16, 40.53], [1.3, 6.97, 39.13], [1.3, 3.06, 39.13], [4.08, 1.09, 39.13], [4.08, 4.99, 39.13], [4.08, 7.02, 39.13], [4.08, 3.12, 39.13], [5.47, 1.16, 37.73], [2.68, 1.16, 37.73], [2.69, 5.06, 37.73], [5.46, 5.06, 37.73], [4.08, 3.07, 36.32], [4.08, 6.96, 36.32], [1.3, 4.99, 36.33], [1.3, 1.09, 36.33], [1.3, 3.12, 36.32], [1.3, 7.02, 36.32], [2.64, 5.04, 34.83], [5.42, 5.05, 34.97], [5.52, 1.21, 34.84], [2.71, 1.15, 34.98], [1.31, 6.98, 33.59], [1.31, 3.05, 33.62], [4.15, 1.08, 33.49], [4.05, 4.98, 33.5], [4.11, 7.02, 33.58], [4.01, 3.14, 33.49], [5.28, 1.19, 31.92], [2.58, 1.15, 32.32], [2.96, 5.19, 31.8], [0.07, 4.96, 32.32], [4.12, 3.08, 30.26], [4.15, 6.94, 30.15], [1.21, 5.05, 30.96], [1.47, 1.13, 30.95], [1.4, 3.1, 30.86], [1.17, 7.03, 30.82], [0.15, 5.02, 29.48], [2.59, 1.04, 29.51]], "relaxed_positions_A": [[0.04, 1.83, 7.32], [2.74, 5.72, 7.32], [4.11, 3.58, 7.93], [4.24, 7.48, 7.94], [2.84, 1.55, 7.64], [5.5, 5.45, 7.64], [1.31, 1.71, 8.75], [1.47, 5.61, 8.75], [0.97, 7.57, 8.84], [1.81, 3.67, 8.84], [3.23, 6.16, 9.77], [5.11, 2.25, 9.77], [2.34, 1.47, 10.48], [0.44, 5.38, 10.48], [4.64, 0.03, 11.37], [3.71, 3.93, 11.37], [4.27, 5.82, 11.39], [4.07, 1.92, 11.39], [2.84, 6.1, 12.65], [5.51, 2.2, 12.65], [1.51, 4.0, 12.7], [1.27, 0.1, 12.7], [5.47, 5.78, 12.99], [2.87, 1.88, 12.99], [0.09, 0.25, 14.74], [2.69, 4.15, 14.74], [4.05, 2.03, 15.04], [4.29, 5.93, 15.04], [2.73, 7.74, 15.09], [0.06, 3.84, 15.09], [1.3, 0.18, 16.35], [1.48, 4.08, 16.35], [0.92, 6.01, 16.35], [1.86, 2.11, 16.35], [3.25, 4.61, 17.2], [5.09, 0.71, 17.2], [2.31, 7.71, 18.01], [0.47, 3.81, 18.01], [4.64, 6.32, 18.85], [3.7, 2.42, 18.85], [4.26, 4.35, 18.85], [4.08, 0.45, 18.85], [2.84, 4.59, 20.12], [5.51, 0.69, 20.12], [1.51, 2.49, 20.17], [1.27, 6.39, 20.17], [5.47, 4.27, 20.46], [2.87, 0.37, 20.46], [0.09, 6.54, 22.21], [2.69, 2.64, 22.21], [4.05, 0.52, 22.5], [4.29, 4.42, 22.5], [2.73, 6.23, 22.55], [0.06, 2.33, 22.55], [1.29, 6.49, 23.81], [1.49, 2.59, 23.81], [0.96, 4.5, 23.83], [1.83, 0.59, 23.82], [3.26, 3.0, 24.68], [5.07, 6.89, 24.69], [2.26, 6.25, 25.5], [0.5, 2.32, 25.47], [4.62, 4.7, 26.31], [3.71, 0.8, 26.32], [4.26, 2.71, 26.39], [4.08, 6.61, 26.39], [2.78, 3.04, 27.55], [5.54, 6.96, 27.56], [1.55, 0.87, 27.37], [1.22, 4.78, 27.38], [5.42, 2.5, 27.94], [2.94, 6.38, 27.98], [5.27, 1.01, 48.67], [2.85, 5.17, 48.67], [4.08, 3.1, 47.74], [4.05, 7.0, 47.46], [1.56, 5.06, 47.5], [1.02, 1.13, 47.5], [1.28, 3.1, 47.65], [1.32, 7.01, 47.5], [2.59, 4.97, 46.01], [5.31, 5.06, 46.28], [5.56, 1.21, 46.01], [2.83, 1.18, 46.26], [1.29, 6.99, 44.71], [1.3, 3.07, 44.71], [4.01, 1.13, 44.75], [4.14, 4.99, 44.75], [4.07, 7.02, 44.76], [4.09, 3.12, 44.73], [5.47, 1.16, 43.34], [2.69, 1.17, 43.34], [2.69, 5.06, 43.34], [5.47, 5.07, 43.33], [4.08, 3.08, 41.93], [4.08, 6.96, 41.93], [1.3, 5.0, 41.94], [1.3, 1.1, 41.93], [1.3, 3.13, 41.93], [1.3, 7.02, 41.93], [2.69, 5.06, 40.53], [5.47, 5.07, 40.53], [5.47, 1.16, 40.53], [2.69, 1.17, 40.53], [1.3, 6.98, 39.13], [1.3, 3.06, 39.13], [4.08, 1.1, 39.13], [4.08, 5.0, 39.13], [4.08, 7.03, 39.12], [4.08, 3.13, 39.13], [5.47, 1.16, 37.72], [2.69, 1.17, 37.72], [2.69, 5.06, 37.72], [5.47, 5.07, 37.72], [4.08, 3.08, 36.32], [4.08, 6.96, 36.32], [1.3, 5.0, 36.32], [1.3, 1.1, 36.32], [1.3, 3.13, 36.32], [1.3, 7.02, 36.32], [2.64, 5.04, 34.83], [5.43, 5.06, 34.97], [5.51, 1.21, 34.85], [2.71, 1.15, 34.98], [1.31, 6.99, 33.58], [1.31, 3.05, 33.61], [4.14, 1.09, 33.48], [4.05, 4.99, 33.48], [4.11, 7.02, 33.59], [4.02, 3.13, 33.49], [5.27, 1.18, 31.93], [2.58, 1.15, 32.32], [2.98, 5.18, 31.81], [0.08, 4.96, 32.33], [4.12, 3.07, 30.25], [4.15, 6.93, 30.11], [1.21, 5.06, 30.95], [1.47, 1.15, 30.94], [1.4, 3.1, 30.87], [1.17, 7.03, 30.83], [0.15, 5.01, 29.48], [2.59, 1.03, 29.52]], "largest_force_eV_per_A": 0.035}, "notes_on_the_results": {"warnings": ["BaSrTi₂O₆'s bare levels, and so the dipole, are those of its partly filled plane, and may be far from a real surface's. So may the line-up, where the crystals hardly bond."]}, "run_times": ["structure search with the learned potential PET-MAD and D3 (142 atoms): 368 s on 16 vCPUs (AMD EPYC).", "r²SCAN+rVV10 potentials and edges of a bulk crystal in our DFT code, 2 runs (10 to 24 atoms): 8 to 10 s each on 16 vCPUs (AMD EPYC).", "HSE06 band edges of a bulk crystal in our DFT code (24 atoms): 14 s on 60 vCPUs (AMD EPYC).", "HSE06 band edges of a bulk crystal in our DFT code (10 atoms): 11 s on 16 vCPUs (AMD EPYC).", "r²SCAN+rVV10 relaxation of a slab in our DFT code, 3 runs (70 to 142 atoms): 44 to 612 s each on 16 vCPUs (AMD EPYC, Intel Xeon).", "r²SCAN+rVV10 single point of a slab in our DFT code, 3 runs (70 to 142 atoms): 42 to 267 s each on 16 vCPUs (AMD EPYC, Intel Xeon)."]}